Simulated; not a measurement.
{"material": "P4/mmm FePt(001) on Amm2 BaTiO₃(100)", "family": "metals on semiconductors and insulators", "design": {"substrate": "BaTiO3 Amm2", "film": "FePt", "fit": 1}, "method": "One abrupt interface between two stoichiometric slabs in vacuum, at 0 K, with the film strained to the substrate. Indices are on the axes of each space group's standard setting. Each crystal was relaxed beforehand in r²SCAN+rVV10 in VASP. The learned potential PET-MAD ranked its faces and endings, and with D3 chose the arrangement, and but for magnetic metals and some other magnets set the film's thinning and inner displacements and each slab's far face, which DFT holds as they are. r²SCAN+rVV10 in our DFT code (PAW, 480 eV, dipole correction) relaxed up to 6 Å on each side of the interface, and the same atoms of each slab alone, for up to three pairs of endings. The values are those of the pair with the highest work of separation less the cost of its two cuts, which is the potential's less what the bare slabs gain in DFT. Band edges are those of the unstrained bulk crystals in HSE06, plus any spin–orbit shift from r²SCAN in VASP, lined up by the atoms' potentials in each slab's middle, and followed to the interface along any field there.", "check_against_measurements": {"summary": "The barriers were compared with published measurements on 249 pairs, whatever face was measured and with a pair's two barriers related by its measured gap, and were 0.45 eV off for electrons and 0.53 for holes (root mean square), with the largest misses on wide gaps. Their differences between two substrates under one metal beat predicting none, though for electrons only narrowly without the gaps of over 5 eV, but those between two metals on one substrate didn't: they were 0.44 eV off against 0.38, though 70% of those measured at 0.2 eV or more had the right sign. The works were compared with those of 62 pairs, mostly from liquid drops on ceramics or glass and then raised by 28% (the median by which the solid metals' calculated surface energies exceed their liquids' measured surface tensions), and were 0.76 J/m² too high on average, most of all on nitrides, SiC and diamond, and their differences were worse than predicting none (1.04 against 0.54 J/m²). The dipole is unchecked. Where two metals' barriers were calculated to differ by 0.65 eV or more, the measured difference was typically a third of that, so a ranking of metals is the calculation's, and may not hold in real contacts. The 25 electron barriers that were calculated at 0.6 eV or less, with 1.5 eV or more for holes, were 0.5 eV too low on average. About a fifth of the library was added after this comparison: most of its magnets, ordered alloys and semimetals, every crystal of over 24 atoms, and those with Pr, Nd or a noble gas. Eleven electron barriers with those metals, seven of them Cr's, were then 0.77 eV off, or 0.43 without Cr on BN, which was 2.2 eV too low. Three more were stopped unfinished.", "properties": {"electron barrier": {"bar": "missed, with an error in a change of substrate of 0.63 eV, against a bar of 0.40 and 1.31 for predicting no change", "least_change_taken_as_resolved": "0.65 eV"}, "hole barrier": {"bar": "missed, with an error in a change of substrate of 0.80 eV, against a bar of 0.40 and 1.71 for predicting no change", "least_change_taken_as_resolved": "0.8 eV"}}, "failed": {"a barrier's change between two metals on one substrate": "an error of 0.44 eV, against a bar of 0.40 and 0.38 for predicting no change", "work of separation": "an error in a change of 1.04 J/m², against a bar of 0.45 and 0.54 for predicting no change"}}, "known_limit": "Against measurements of liquid metals on crystals with a gap, this method's works of separation did worse than predicting no change. They are those of ideal, clean faces, and can be many times the measured ones, above all on diamond, SiC and nitrides.", "warnings": ["Nothing tests how far the two crystals would react in time, or whether this interface could be grown. Other faces, endings or oxygen contents can give very different values."], "substrate": {"formula": "BaTiO3", "space_group": "Amm2", "lattice_lengths_A": [3.972, 5.668, 5.683], "face": "(100)", "cells_in_the_ending": 1, "outer_planes_before_relaxing": "TiO₂, BaO at 2.0 Å", "on_the_relaxed_bare_face": "each element's outermost atom lies at a depth of 0.0 Å for O, 0.1 Å for Ti and 1.9 Å for Ba", "hse06_gap_eV": 3.52, "r2scan_rvv10_gap_without_spin_orbit_coupling_eV": 2.44, "spin_orbit_coupling_included": true, "bare_ionisation_energy_eV": 7.5, "bare_electron_affinity_eV": 3.99}, "film": {"formula": "FePt", "space_group": "P4/mmm", "lattice_lengths_A": [2.727, 2.727, 3.709], "face": "(001)", "cells_in_the_ending": 1, "outer_planes_before_relaxing": "Fe, Pt at 1.9 Å", "on_the_relaxed_bare_face": "each element's outermost atom lies at a depth of 0.0 Å for Fe and 1.7 Å for Pt", "note": "The lattice lengths are the unstrained crystal's, and the bare levels the strained film's.", "bare_work_function_eV": 4.34}, "fit": "2 cells of FePt(001) on 1 of BaTiO₃(100), with [1-10] along [011], in 16.1 Å² and 41 atoms; the film is strained by +4.2% and +3.9% in the plane and −4.5% along its normal", "values": {"electron_barrier_eV": 0.84, "hole_barrier_eV": 2.67, "work_of_separation_J_per_m2": 3.41, "shortest_distance_across_A": 1.9, "interface_dipole_eV": -0.49}, "standard_errors": {}, "definitions": {"electron_barrier_eV": "The substrate's conduction edge less the Fermi level.", "hole_barrier_eV": "The Fermi level less the substrate's valence edge.", "work_of_separation_J_per_m2": "The energy to part the interface into two relaxed slabs, with the film still strained.", "shortest_distance_across_A": "The shortest distance between an atom of the substrate and one of the film.", "interface_dipole_eV": "How far joining raises the film's levels against the substrate's, from where a common vacuum level puts them."}, "search": ["the learned potential PET-MAD, with D3's dispersion, relaxed 32 placings of 4 pairs of endings, and has a work of separation of 4.86 J/m² for this one", "BaTiO₃ ends, before relaxing and in one cell of its face, in TiO₂, BaO at 2.0 Å", "FePt ends, before relaxing and in one cell of its face, in Fe, Pt at 1.9 Å", "the potential has no spin, and was given Cr in place of Fe", "in the search, ferromagnetic FePt kept its bulk's structure throughout"], "other_endings": [], "bonding": "shortest distance across 1.90 Å (Fe–O, the film's atom first); contacts within 1.17 times their covalent radii and 0.7 Å of both atoms' shortest: Fe–O 12.4 per nm² at 1.90 Å", "structure": {"cell_A": [[4.013, 0.0, 0.0], [0.011, 4.013, 0.0], [0.0, 0.0, 46.08]], "symbols": "Ba O Ti O O Ba O Ti O O Ba O Ti O O Ba O Ti O O Ba O Ti O O Pt Fe Pt Fe Pt Fe Pt Fe Pt Fe Pt Fe Pt Fe Pt Fe", "substrate_atoms": 25, "positions_from_the_learned_potential_A": [[0.02, 4.01, 7.06], [2.07, 2.06, 7.01], [1.98, 1.97, 8.9], [2.05, 0.07, 8.92], [0.07, 2.05, 8.92], [0.01, 0.0, 10.95], [2.07, 2.06, 10.94], [1.97, 1.97, 12.91], [2.06, 0.08, 12.91], [0.09, 2.06, 12.91], [0.01, 0.01, 14.9], [2.07, 2.06, 14.9], [1.97, 1.97, 16.89], [2.06, 0.08, 16.89], [0.09, 2.06, 16.89], [0.01, 0.01, 18.87], [2.07, 2.06, 18.87], [1.96, 1.96, 20.84], [2.06, 0.09, 20.86], [0.1, 2.06, 20.86], [0.02, 0.02, 22.83], [2.06, 2.06, 22.83], [2.05, 2.05, 24.84], [2.04, 0.04, 24.83], [0.04, 2.04, 24.83], [0.03, 0.04, 39.07], [0.04, 2.05, 37.3], [0.03, 0.04, 35.53], [0.04, 2.05, 33.76], [0.03, 0.04, 31.98], [0.04, 2.05, 30.21], [0.03, 0.04, 28.44], [0.04, 2.05, 26.67], [2.05, 2.05, 39.07], [2.04, 0.04, 37.3], [2.05, 2.05, 35.53], [2.04, 0.04, 33.76], [2.05, 2.05, 31.98], [2.04, 0.04, 30.21], [2.05, 2.05, 28.44], [2.04, 0.04, 26.67]], "relaxed_positions_A": [[0.02, 4.01, 7.06], [2.07, 2.06, 7.01], [1.98, 1.97, 8.9], [2.05, 0.07, 8.92], [0.07, 2.05, 8.92], [0.01, 0.0, 10.95], [2.07, 2.06, 10.94], [1.97, 1.97, 12.91], [2.06, 0.08, 12.91], [0.09, 2.06, 12.91], [0.01, 0.01, 14.9], [2.07, 2.06, 14.9], [1.97, 1.97, 16.89], [2.06, 0.08, 16.89], [0.09, 2.06, 16.89], [0.01, 0.01, 18.87], [2.07, 2.06, 18.87], [1.97, 1.97, 20.85], [2.06, 0.08, 20.86], [0.09, 2.06, 20.86], [0.02, 0.02, 22.84], [2.06, 2.05, 22.82], [2.05, 2.05, 24.8], [2.04, 0.04, 24.82], [0.04, 2.04, 24.82], [0.03, 0.04, 39.09], [0.04, 2.05, 37.32], [0.03, 0.04, 35.55], [0.04, 2.05, 33.78], [0.03, 0.04, 32.01], [0.04, 2.05, 30.23], [0.03, 0.04, 28.45], [0.04, 2.05, 26.72], [2.05, 2.05, 39.09], [2.04, 0.04, 37.32], [2.05, 2.05, 35.55], [2.04, 0.04, 33.78], [2.05, 2.05, 32.01], [2.04, 0.04, 30.23], [2.04, 2.05, 28.44], [2.04, 0.04, 26.72]], "largest_force_eV_per_A": 0.054}, "run_times": ["structure search with the learned potential PET-MAD and D3 (41 atoms): 83 s on 16 vCPUs (Intel Xeon).", "r²SCAN+rVV10 potentials and edges of a bulk crystal in our DFT code (5 atoms): 17 s on 16 vCPUs (Intel Xeon).", "HSE06 band edges of a bulk crystal in our DFT code (5 atoms): 19 s on 16 vCPUs (Intel Xeon).", "r²SCAN+rVV10 relaxation of a slab in our DFT code, 3 runs (16 to 41 atoms): 42 to 587 s each on 16 vCPUs (Intel Xeon).", "r²SCAN+rVV10 single point of a slab in our DFT code, 3 runs (16 to 41 atoms): 30 to 227 s each on 16 vCPUs (Intel Xeon)."]}